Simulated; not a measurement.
{"film": "amorphous InGaZnO₄", "defect": "an oxygen vacancy", "series": "Oxygen vacancies in amorphous InGaZnO₄, from site to site", "method": "Plane-wave PAW DFT in our DFT code, at the one k-point (¼, ¼, ¼) and at the film's own fixed lattice. r²SCAN found the structures, with the middle of a smooth cutoff at 330 eV in the searches and then at 540 eV. HSE06, DD-PBE0 and HISS are single points at those structures, at 510 eV. DD-PBE0 has 1/ε∞ = 0.276 of exact exchange, by the film's calculated ε∞, and HISS is a double range-separated hybrid. An even number of electrons was relaxed without spin, and then tested for a lower magnetic state in r²SCAN, but in the hybrids only at saddles with a narrow gap. \"HSE06, relaxed\" is no single point, but has each structure converged again in HSE06. At each charge DFT relaxed starting structures about the site, and for a full shell that stayed there a learned potential proposed more. The lowest form at the site was taken, which needn't be the lowest in the cell. Where hops were searched, it then settled, step by step, into any lower minimum that it reaches with its electrons kept, either over less than 0.2 eV or, if that minimum is no hop away, by a way no higher than its lowest hop. Values are for the settled form unless they say otherwise. A vacancy lies at that O site of the perfect film which is left over when all O are matched to those by the least movement, so it can move while trapped electrons stay on some of the same metals. An ionised one often settles at another site, and its main level then includes that move. Annealing, which wasn't done, would let an ionised one find lower sites and the glass close up further about it, and so raise its levels. A hop moves an O or H by over 1.5 Å to another site, or changes what an H is bonded to. It keeps any trapped electrons at every minimum and saddle on its way, and in r²SCAN has a barrier back of at least 0.15 eV. Its barrier is r²SCAN's highest saddle over the start, with no zero-point energy or correction for images. Where it has several, those within 0.1 eV of that one were tested too, and some lower ones, as where its prefactor is large. Its rate adds the waiting time over any of them that lengthens the wait by a quarter or more in some method. An untested one may still be the slowest. A rate is along that one way, and counts no time in any minimum but the start. A hop's end may fall further. A single hop may be undone, so these aren't the activation energies of diffusion. Climbing-image nudged elastic bands (NEBs) ran towards the likeliest neighbouring minima. A saddle was sought at each hump, and any that converged was relaxed down both sides, until saddles, or NEBs with no hump, joined the two ends, or a few rounds had run. The lowest hops found are given, with each sort of end in turn. Rates are from harmonic transition-state theory with quantum modes and no thermal expansion, times Skodje and Truhlar's tunnelling factor for a parabolic barrier. A prefactor is one saddle's rate divided by exp(−barrier/kT), so it includes the zero-point energy, which the barrier leaves out. Every method's rate has r²SCAN's prefactor, in which any other mode within 15 cm⁻¹ of zero counts as 15. The modes are the whole cell's, at the lower cutoff. Structures and charges are r²SCAN's. In, Ga and Zn count as bonded to O within 2.65, 2.35 and 2.5 Å, and to H within 2.45, 2.2 and 2.25. A bond to O is broken or made if it passes that by 0.15 Å on both sides. Coordinates are in Å from the O, the vacant site, the H or the middle of two H.", "film's_making": "The film is modelled by 8 cubic, periodic and stoichiometric cells of 168 atoms, with no surface and no hydrogen of their own. A learned potential cooled each from a melt, at 10 K/ps from 1,900 to 700 K, at no pressure. r²SCAN relaxed the cells to zero pressure, though a cube keeps a shear stress of about 1 GPa, and aged them: it put a vacancy (neutral, and +2) or a proton at each O, or a hydride beside each metal atom, relaxed, undid that and relaxed again, and kept any form that was over 0.04 eV lower with no O–O or metal–metal bond. A wider search can still find lower ones. A sputtered or ALD film isn't made so, and its structure may differ.", "known_errors": "At 34 sites r²SCAN's search was repeated with twice the effort and another seed. Of their 50 lowest barriers, 37 stayed within 0.05 eV. The rest moved by a median of 24%, and three several-fold, mostly as the defect began in another form. At the full cutoff and with opposite finite differences, 12 hops' r²SCAN prefactors moved by 0.08 of a decade (root mean square; 20%), but the harmonic approximation itself wasn't tested. Converged again in cells eight times as large, in r²SCAN at the lower cutoff, 61 barriers moved by 0.10 eV (root mean square; 12% of their mean), and most where the defect rearranges the film widely. Nine more had saddles whose filled level lay over r²SCAN's conduction edge or within 0.3 eV of it, and at least four of those ionised. Even with their electrons kept at the defect, the nine fell by 25% on average (17% in HSE06 at those structures), and two by over 75%. At the same structures, 31 r²SCAN barriers differed in VASP by 0.05 eV (root mean square; 6%). Against the RPA at the same structures, 36 barriers of defects with H were on average 12% lower in r²SCAN, and 7 to 8% in HSE06 and DD-PBE0, while HISS's scattered by 12%. For 24 of bare vacancies, the root mean square difference was 5% in HSE06 and DD-PBE0, 10% in r²SCAN and 14% in HISS. ", "lab_check": "We found no measured barrier or rate that is known to be this defect's, so these values are unchecked. Models of films' anneals and transistors' drift that were built on like calculations have missed their tests against measurements.", "cell": {"atoms": "In24 Ga24 Zn24 O96", "side_Å": 12.96, "film's_density_g/cm³": 5.84}, "site": "cell 4, site 122 (In2Zn), an O that was chosen at random, apart from its cell's others", "charges": [{"charge": "+2", "start": {"vacant_O_site_in_the_perfect_film,_which_isn't_the_chosen_one": {"its_metals_(and_how_many_O_each_has)": "In at 2.06 Å (6 O), In at 2.07 Å (5 O), In at 2.13 Å (5 O)", "Bader_charge_e": -1.28, "electron's_potential_energy_over_the_mean_at_O_eV": 0.84}}, "search": "24 relaxations at neighbouring places, 64 NEBs and 63 saddles, after pooling with another search in this cell", "hops": [{"hop": "the vacancy moves", "saddles_on_the_way": 2, "at_the_highest": "a rearrangement on the way", "film's_change": {"furthest_move": "O by 1.94 Å", "move_over_0.5_Å": "3 O, 1 In and 1 Zn", "bonds_broken": "2 In–O, 2 Ga–O and 1 Zn–O", "bonds_made": "2 In–O and 2 Zn–O"}, "saddle": {"its_unstable_mode_moves_most": "O", "moving_O's_metals": "Ga at 1.83 Å (4 O), Zn at 1.89 Å (5 O)", "atoms_within_3.5_Å_of_the_moving_O_xyz": "O 0.00 0.00 0.00; Ga -1.16 -1.29 -0.58; Zn 1.87 0.24 -0.04; Zn -0.10 0.61 -2.48; O -2.46 -0.69 0.62; Ga -1.66 0.02 2.19; O 1.76 0.58 -2.15; O -1.15 -1.03 -2.43; O -1.63 2.45 0.49; O -0.60 -2.96 0.08; O -0.36 1.23 2.84; O 2.39 -0.46 1.98; O 2.67 -1.74 -0.54; Ga 1.28 0.38 3.20", "imaginary_wavenumber_cm⁻¹": 151}, "end": {"metals_about_the_emptied_site": "Ga2Zn"}, "end_over_the_start_eV": {"r²SCAN": 0.14, "HSE06": 0.14, "DD-PBE0": 0.13, "HISS": 0.07, "HSE06, relaxed": 0.14}, "barrier_eV": {"r²SCAN": 0.54, "HSE06": 0.53, "DD-PBE0": 0.53, "HISS": 0.5, "HSE06, relaxed": 0.53}, "barrier's_range_across_methods": {"eV": 0.04, "percent_of_their_mean": 7}, "repeats": [{"method": "Exact exchange with RPA correlation in our DFT code, on r²SCAN's orbitals, with a screening cutoff of 200 eV and at the same k-point and structures. The program warns of so coarse a mesh, but in one InGaZnO₄ cell a 2×2×2 one moved a level and two barriers by under 0.01 eV (about 1% of a barrier).", "barrier_eV": 0.54}], "zero-point_change_eV": 0.0, "rates": {"100 °C": {"prefactor_THz": 12.0, "log10_of_the_rate_per_second": {"r²SCAN": 5.8, "HSE06": 5.9, "DD-PBE0": 6.0, "HISS": 6.3, "HSE06, relaxed": 5.9}, "range_in_decades": 0.5}, "250 °C": {"prefactor_THz": 13.0, "log10_of_the_rate_per_second": {"r²SCAN": 7.9, "HSE06": 8.0, "DD-PBE0": 8.0, "HISS": 8.3, "HSE06, relaxed": 8.0}, "range_in_decades": 0.4}, "400 °C": {"prefactor_THz": 13.0, "log10_of_the_rate_per_second": {"r²SCAN": 9.1, "HSE06": 9.1, "DD-PBE0": 9.2, "HISS": 9.4, "HSE06, relaxed": 9.1}, "range_in_decades": 0.3}}}, {"hop": "the vacancy moves", "saddles_on_the_way": 1, "film's_change": {"furthest_move": "O by 2.18 Å", "move_over_0.5_Å": "2 O and 1 Ga", "bonds_broken": "1 Ga–O and 1 Zn–O", "bonds_made": "3 In–O"}, "saddle": {"its_unstable_mode_moves_most": "O", "moving_O's_metals": "In at 2.01 Å (4 O), In at 2.08 Å (6 O)", "atoms_within_3.5_Å_of_the_moving_O_xyz": "O 0.00 0.00 0.00; In -0.44 -1.34 1.43; In 1.31 1.22 -1.05; O -0.16 2.81 -0.44; O 0.06 0.56 -2.85; Zn -0.17 2.59 1.57; O 0.24 -3.04 0.43; Ga -2.86 0.72 0.93; O -2.50 -1.02 1.51; O -2.83 1.11 -0.88; In -2.01 -0.05 -2.49; O 2.89 1.42 0.42; O -1.80 1.74 2.12; O 2.96 -1.69 0.26; In -0.29 -3.06 -1.55; Ga 3.24 -0.16 1.24", "imaginary_wavenumber_cm⁻¹": 96}, "end": {"metals_about_the_emptied_site": "In2GaZn"}, "end_over_the_start_eV": {"r²SCAN": 0.66, "HSE06": 0.78, "DD-PBE0": 0.81, "HISS": 0.93, "HSE06, relaxed": 0.79}, "barrier_eV": {"r²SCAN": 0.81, "HSE06": 0.86, "DD-PBE0": 0.87, "HISS": 0.93, "HSE06, relaxed": 0.86}, "barrier's_range_across_methods": {"eV": 0.11, "percent_of_their_mean": 13}, "zero-point_change_eV": -0.01, "rates": {"100 °C": {"prefactor_THz": 1.3, "log10_of_the_rate_per_second": {"r²SCAN": 1.1, "HSE06": 0.5, "DD-PBE0": 0.4, "HISS": -0.4, "HSE06, relaxed": 0.5}, "range_in_decades": 1.5}, "250 °C": {"prefactor_THz": 1.2, "log10_of_the_rate_per_second": {"r²SCAN": 4.3, "HSE06": 3.8, "DD-PBE0": 3.7, "HISS": 3.2, "HSE06, relaxed": 3.8}, "range_in_decades": 1.1}, "400 °C": {"prefactor_THz": 1.2, "log10_of_the_rate_per_second": {"r²SCAN": 6.0, "HSE06": 5.7, "DD-PBE0": 5.6, "HISS": 5.1, "HSE06, relaxed": 5.6}, "range_in_decades": 0.9}}, "notes": ["In HISS there is little or no barrier back, so the end wouldn't last."]}, {"hop": "the vacancy moves", "saddles_on_the_way": 4, "film's_change": {"furthest_move": "O by 2.49 Å", "move_over_0.5_Å": "7 O, 2 Ga and 1 Zn", "bonds_broken": "2 In–O, 3 Ga–O and 2 Zn–O", "bonds_made": "5 In–O, 2 Ga–O and 2 Zn–O"}, "saddle": {"its_unstable_mode_moves_most": "O", "moving_O's_metals": "Ga at 1.80 Å (4 O), In at 2.06 Å (5 O), Zn at 2.06 Å (4 O)", "atoms_within_3.5_Å_of_the_moving_O_xyz": "O 0.00 0.00 0.00; Ga -1.58 -0.76 0.40; In 2.01 -0.40 0.22; Zn 0.06 2.06 0.04; O 1.62 1.58 -1.02; O -2.48 0.70 1.16; In 0.30 0.99 -2.69; O -2.60 -0.63 -1.12; O -1.10 2.26 -1.56; O 1.70 -2.17 1.28; O -1.50 -2.44 1.04; O -0.54 3.07 1.49; In -1.46 1.53 2.77", "imaginary_wavenumber_cm⁻¹": 84}, "end": {"metals_about_the_emptied_site": "In2Ga2"}, "end_over_the_start_eV": {"r²SCAN": 0.7, "HSE06": 0.81, "DD-PBE0": 0.81, "HISS": 0.89, "HSE06, relaxed": 0.81}, "barrier_eV": {"r²SCAN": 0.97, "HSE06": 1.02, "DD-PBE0": 1.02, "HISS": 1.03, "HSE06, relaxed": 1.02}, "barrier's_range_across_methods": {"eV": 0.06, "percent_of_their_mean": 6}, "zero-point_change_eV": 0.03, "rates": {"100 °C": {"prefactor_THz": 0.14, "log10_of_the_rate_per_second": {"r²SCAN": -2.0, "HSE06": -2.6, "DD-PBE0": -2.6, "HISS": -2.8, "HSE06, relaxed": -2.7}, "range_in_decades": 0.8}, "250 °C": {"prefactor_THz": 0.16, "log10_of_the_rate_per_second": {"r²SCAN": 1.9, "HSE06": 1.4, "DD-PBE0": 1.4, "HISS": 1.3, "HSE06, relaxed": 1.3}, "range_in_decades": 0.6}, "400 °C": {"prefactor_THz": 0.16, "log10_of_the_rate_per_second": {"r²SCAN": 4.0, "HSE06": 3.6, "DD-PBE0": 3.6, "HISS": 3.5, "HSE06, relaxed": 3.6}, "range_in_decades": 0.5}}}]}, {"charge": "0", "start": {"vacant_O_site_in_the_perfect_film": {"its_metals_(and_how_many_O_each_has)": "Zn at 1.91 Å (4 O), In at 2.05 Å (5 O), In at 2.11 Å (6 O)", "Bader_charge_e": -1.27, "electron's_potential_energy_over_the_mean_at_O_eV": 0.32}, "trapped_electrons": {"of_the_highest_filled_level": "In with 4 O has 20% (and gains 0.69 e), Zn with 4 O has 13% (and gains 0.28 e)", "closest_of_those_metals": "In–Zn at 2.88 Å, against 3.35 in the perfect film"}}, "search": "13 relaxations at neighbouring places, 13 NEBs and 14 saddles", "ionising": "It can give electrons to the conduction band. In r²SCAN the lowest such way found has its top 0.32 eV over the start. That is only an upper bound, and has no rate, since the band lies well over its true edge at this k-point. That way is lower than any hop that was found at this charge, so in r²SCAN it would probably ionise first.", "hops": [{"hop": "the vacancy moves", "saddles_on_the_way": 1, "at_the_highest": "a rearrangement on the way", "film's_change": {"furthest_move": "O by 2.28 Å", "move_over_0.5_Å": "1 O", "bonds_broken": "1 Ga–O and 1 Zn–O", "bonds_made": "2 In–O"}, "saddle": {"its_unstable_mode_moves_most": "O", "moving_O's_metals": "Zn at 2.00 Å (4 O), Ga at 2.04 Å (4 O), In at 2.14 Å (5 O), Zn at 2.18 Å (3 O)", "atoms_within_3.5_Å_of_the_moving_O_xyz": "O 0.00 0.00 0.00; Zn -1.67 -0.23 -1.07; Ga 0.26 2.02 -0.18; In 1.67 -0.59 -1.20; Zn -0.03 0.51 2.12; O 1.33 1.63 -1.69; O 1.97 -1.81 0.58; In 0.07 -2.51 1.36; Zn -2.30 1.45 1.33; O -1.62 1.29 -2.23; O -0.92 -1.13 2.74; O -3.15 -0.18 0.37; O 1.53 2.81 0.94; O 0.98 -0.98 -3.13; O 1.73 0.29 3.02", "imaginary_wavenumber_cm⁻¹": 48}, "end": {"trapped_electrons": {"of_the_highest_filled_level": "Ga with 3 O has 15% (and gains 0.61 e), Zn with 3 O has 13% (and gains 0.38 e), Zn with 3 O has 10% (and gains 0.24 e)", "closest_of_those_metals": "Ga–Zn at 2.56 Å, against 3.18 in the perfect film"}, "metals_about_the_emptied_site": "GaZn2"}, "end_over_the_start_eV": {"r²SCAN": 0.25, "HSE06": 0.32, "DD-PBE0": 0.32, "HISS": 0.33, "HSE06, relaxed": 0.32}, "barrier_eV": {"r²SCAN": 0.8, "HSE06": 0.94, "DD-PBE0": 0.98, "HISS": 1.14, "HSE06, relaxed": 0.93}, "barrier's_range_across_methods": {"eV": 0.34, "percent_of_their_mean": 36}, "repeats": [{"method": "Exact exchange with RPA correlation in our DFT code, on r²SCAN's orbitals, with a screening cutoff of 200 eV and at the same k-point and structures. The program warns of so coarse a mesh, but in one InGaZnO₄ cell a 2×2×2 one moved a level and two barriers by under 0.01 eV (about 1% of a barrier).", "barrier_eV": 1.02}], "zero-point_change_eV": -0.04, "rates": {"100 °C": {"prefactor_THz": 6.7, "log10_of_the_rate_per_second": {"r²SCAN": 2.0, "HSE06": 0.2, "DD-PBE0": -0.4, "HISS": -2.6, "HSE06, relaxed": 0.3}, "range_in_decades": 4.6}, "250 °C": {"prefactor_THz": 5.5, "log10_of_the_rate_per_second": {"r²SCAN": 5.0, "HSE06": 3.7, "DD-PBE0": 3.3, "HISS": 1.7, "HSE06, relaxed": 3.8}, "range_in_decades": 3.3}, "400 °C": {"prefactor_THz": 5.1, "log10_of_the_rate_per_second": {"r²SCAN": 6.7, "HSE06": 5.7, "DD-PBE0": 5.4, "HISS": 4.1, "HSE06, relaxed": 5.7}, "range_in_decades": 2.6}}}]}], "note_on_the_runs": "A run of rough relaxations has up to four, with the time of all and the steps of the longest.", "run_times": ["rough r²SCAN relaxations of a search, in our DFT code, 7 runs (167 atoms): 137 to 434 s each on 8 vCPUs (AMD EPYC, Intel Xeon).", "rough r²SCAN bands, with their saddles and descents, in our DFT code, 77 runs (167 atoms): 96 to 1,771 s each on 8 vCPUs (AMD EPYC, Intel Xeon).", "rough r²SCAN relaxations of a search, in our DFT code, 7 runs (167 atoms): 319 to 971 s each on 4 vCPUs (AMD EPYC, Intel Xeon).", "a rough r²SCAN saddle and its descents, in our DFT code, 2 runs (167 atoms): 263 to 305 s each on 4 vCPUs (AMD EPYC).", "r²SCAN saddle search and single point, in our DFT code, 5 runs (167 atoms): 237 to 351 s each on 8 vCPUs (AMD EPYC, AMD EPYC 9755, Intel Xeon).", "single points in HSE06, DD-PBE0, HISS, with the search for lower states, in our DFT code, 7 runs (167 atoms): 38 to 57 s each on one H100.", "HSE06 saddle search and single point, in our DFT code, 3 runs (167 atoms): 27 to 31 s each on one H100.", "r²SCAN relaxation and single point, in our DFT code, 4 runs (167 atoms): 242 to 375 s each on 8 vCPUs (AMD EPYC, AMD EPYC 9755, Intel Xeon).", "HSE06 relaxation and single point, in our DFT code, 3 runs (167 atoms): 26 to 32 s each on one H100.", "the whole cell's rough r²SCAN force constants, by finite differences, in our DFT code, 5 runs (167 atoms): 175 to 260 s each on one H100.", "single point with r²SCAN, then the RPA, in our DFT code, 2 runs (167 atoms): 95 to 105 s each on one H100.", "single points in HSE06, DD-PBE0, HISS, with the search for lower states, in our DFT code (167 atoms): 88 s on one H200.", "HSE06 saddle search and single point, in our DFT code (167 atoms): 28 s on one H200.", "HSE06 relaxation and single point, in our DFT code (167 atoms): 29 s on one H200.", "the whole cell's rough r²SCAN force constants, by finite differences, in our DFT code, 2 runs (167 atoms): 171 to 179 s each on one H200.", "single point with r²SCAN, then the RPA, in our DFT code, 2 runs (167 atoms): 91 to 95 s each on one H200.", "single points in r²SCAN, HSE06, DD-PBE0, HISS, with the search for lower states, in our DFT code, 2 runs (167 atoms): 43 to 45 s each on one H100."]}